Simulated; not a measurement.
{"formula": "Fr2NaTlI6", "space_group": "Fm-3m", "property": "effective masses", "method": {"name": "r²SCAN+rVV10 without spin–orbit coupling or phonons, as the bare bands' conductivity masses, averaged over each edge's carriers at 300 K", "program": "The DFT code and BoltzTraP2 26.3.1"}, "notes": ["The distance to the next band is the least at one k-point, among the states within 0.1 eV of the edge.", "Spin–orbit coupling on its heavy atoms can change the masses markedly.", "Spin–orbit coupling splits a degenerate valence top, and in our tests on nine cubic crystals made the holes' density-of-states mass 1.8 times lighter.", "The remaining notes are on the crystal's structure and ground state.", "Nearly all the compounds of Fr from which the hull is built are copies of like elements' compounds, so a missing competing phase is likelier than usual.", "The ground state's two gaps alone don't show whether spin–orbit coupling has inverted the bands."], "caution": "Some of these results are doubtful; see the notes after them.", "structure": {"cell": {"a": 12.094}, "sites": [["Fr", "8c", 0.25, 0.25, 0.25], ["Na", "4a", 0, 0, 0], ["Tl", "4b", 0.5, 0.5, 0.5], ["I", "24e", 0.2542, 0, 0]], "relaxed_in": "r²SCAN+rVV10", "starting_structure": "a guess, made by putting other elements into another crystal's structure, with its cell estimated from like compounds, by learned potentials and a fit to DFT's volumes"}, "values": {"electron_mass_mₑ": 0.18, "electron_density_of_states_mass_mₑ": 0.17, "effective_density_of_conduction_states_at_300_K_per_cm3": 1.7e+18, "conduction_bottom_at": "Γ", "distance_to_the_next_conduction_band_eV": 4.13, "hole_mass_mₑ": 1.4, "hole_density_of_states_mass_mₑ": 5.4, "effective_density_of_valence_states_at_300_K_per_cm3": 3.2e+20, "valence_top_at": "Γ", "distance_to_the_next_valence_band_eV": 0.0}, "ground_state": {"method": "r²SCAN+rVV10", "program": "dft", "energy_above_hull_meV_per_atom": 43, "magnetic_order": "none"}, "notes_on_the_results": {"notes": ["Three bands meet at the valence top, to within 5 meV.", "The gap of these bands, 0.17 eV, is well under HSE06's with spin–orbit coupling, 0.48, so a light band's mass is probably too light.", "The remaining notes are on the crystal's structure and ground state.", "In r²SCAN+rVV10, a gap as narrow as this crystal's is often half the real one, or less."], "on_the_method": {"known_error": "These bands' gap is far from HSE06's, which our tests don't cover, and a light band's mass can then be off by a factor of two or more."}}, "run_times": {"this_property": ["r²SCAN+rVV10 single point with band energies, 2 runs (10 atoms, 4×4×4 k-mesh): 35 s (bands at 1 k-point) and 46 s (bands at 10 k-points) on 4 vCPUs (Intel Xeon).", "r²SCAN+rVV10 single point with band energies, 5 runs (10 atoms, 4×4×4 k-mesh): from 20 s (bands at 31 k-points) to 69 s (bands at 320 k-points) on 16 vCPUs (Intel Xeon), summing to 3.9 min.", "BoltzTraP2, band interpolation and Boltzmann transport (10 atoms, 9 bands, 265 irreducible k-points): 7 s on 4 vCPUs (Intel Xeon).", "Together these used 69 vCPU-minutes."]}}